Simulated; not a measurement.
{"formula": "FrTmO2", "space_group": "P6_3/mmc", "property": "effective masses", "method": {"name": "r²SCAN without spin–orbit coupling or phonons, as the bare bands' conductivity masses, averaged over each edge's carriers at 300 K", "program": "Our DFT code and BoltzTraP2 26.3.1", "known_error": "We have no test with 4f electrons in the core, and in our tests against HSE06 with spin–orbit coupling, r²SCAN's mean masses were 8% off for the electrons of 12 semiconductors and 13% off for the holes of nine, which were mostly too light."}, "notes": ["A carrier's mass is the harmonic mean over directions.", "The distance to the next band is the least at one k-point, among the states within 0.1 eV of the edge.", "Spin–orbit coupling on its heavy atoms can change the masses markedly.", "Real 4f levels, which are left out, can lie within the gap, and then take the place of a band edge.", "The remaining notes are on the crystal's structure and ground state.", "Nearly all the compounds of Fr from which the hull is built are copies of like elements' compounds, so a missing competing phase is likelier than usual.", "Tm is calculated as trivalent, with its 4f electrons held in the core, so their moment and levels are left out. Its PAW file is pslibrary's, regenerated with an added f projector that was set by agreement with VASP.", "Tm's empty 4f level may really lie below the conduction band, and narrow the gap.", "The gap in r²SCAN is usually too narrow, unless a real 4f level lies inside it.", "The ground state's values with spin–orbit coupling are our DFT code's without it, plus the changes that VASP finds in r²SCAN, since our DFT code can't add it with our PAW files that hold 4f electrons in the core."], "values": {"electron_mass_mₑ": 0.4, "electron_masses_by_direction_mₑ": {"in the ab plane": 0.32, "along c": 0.81}, "electron_density_of_states_mass_mₑ": 1.1, "effective_density_of_conduction_states_at_300_K_per_cm3": 2.9e+19, "conduction_bottom_at": "M", "distance_to_the_next_conduction_band_eV": 0.28, "hole_mass_mₑ": 1.2, "hole_masses_by_direction_mₑ": {"in the ab plane": 2.6, "along c": 0.58}, "hole_density_of_states_mass_mₑ": 1.4, "effective_density_of_valence_states_at_300_K_per_cm3": 4.4e+19, "valence_top_at": "Γ", "distance_to_the_next_valence_band_eV": 0.22}, "structure": {"cell": {"a": 3.516, "c": 13.84}, "sites": [["Fr", "2c", "1/3", "2/3", 0.25], ["Tm", "2a", 0, 0, 0], ["O", "4f", "1/3", "2/3", 0.5782]], "relaxed_in": "r²SCAN", "starting_structure": "a guess, made by putting other elements into another crystal's structure, with its cell estimated from like compounds, by learned potentials and a fit to DFT's volumes"}, "ground_state": {"method": "r²SCAN", "program": "our DFT code", "energy_above_hull_meV_per_atom": 64, "magnetic_order_without_4f_moments": "none"}, "run_times": {"this_property": ["Our DFT code, r²SCAN single point with band energies, 3 runs (8 atoms, 98 k-points): from 13 s (bands at 38 k-points) to 33 s (bands at 176 k-points) on 4 vCPUs (Intel Xeon), summing to 67 s.", "Our DFT code, r²SCAN single point with band energies, 3 runs (8 atoms, 98 k-points): from 12 s to 16 s (both of those: bands at 320 k-points) on 16 vCPUs (Intel Xeon), summing to 41 s.", "BoltzTraP2, band interpolation and Boltzmann transport (8 atoms, 8 bands, 553 irreducible k-points): 38 s on 4 vCPUs (AMD EPYC).", "Together these used 18 vCPU-minutes."]}}